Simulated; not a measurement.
{"material": "I4/mcm TlInSe₂(110) on I4₁/amd ZrSiO₄(100)", "family": "junctions of semiconductors and insulators", "design": {"substrate": "ZrSiO4", "film": "TlInSe2", "fit": 1}, "method": "One abrupt interface between two stoichiometric slabs in vacuum, at 0 K, with the film strained to the substrate. Indices are on the axes of each space group's standard setting. Each crystal was relaxed beforehand in r²SCAN+rVV10 in VASP. The learned potential PET-MAD ranked its faces and endings, and with D3 chose the arrangement, and but for magnetic metals and some other magnets set the film's thinning and inner displacements and each slab's far face, which DFT holds as they are. r²SCAN+rVV10 in our DFT code (PAW, 480 eV, dipole correction) relaxed up to 6 Å on each side of the interface, and the same atoms of each slab alone, for up to three pairs of endings. The values are those of the pair with the highest work of separation less the cost of its two cuts, which is the potential's less what the bare slabs gain in DFT. Band edges are those of the unstrained bulk crystals in HSE06, plus any spin–orbit shift, lined up by the atoms' potentials in each slab's middle, and followed to the interface along any field there. The spin–orbit shifts of TlInSe₂ are HSE06's own, on that build. They're how far the whole zone's edges move, against the mean potential, when the coupling is turned on. The spin–orbit shifts of ZrSiO₄ are from r²SCAN in VASP.", "check_against_measurements": {"summary": "The valence offsets were compared with published measurements on 103 pairs, whatever face was measured, and the conduction offsets on 40, many of them derived from measured gaps. They were 0.91 and 0.93 eV off (root mean square). Half of the valence offsets were within 0.38 eV, but 19 missed by over 1 eV, and the worst by 3.9 eV. Sorted afterwards, those with a face that is said to be made neutral by a partly filled plane, or with a warning of a field, did no better than predicting no change, and those with a gap of over 6 eV were about 1.2 eV off. The work and the dipole are unchecked. About a fifth of the library was added after this comparison: most of its magnets, ordered alloys and semimetals, every crystal of over 24 atoms, and those with Pr, Nd or a noble gas.", "properties": {"valence offset": {"bar": "missed, with a mean error in a change of 0.92 eV, against a bar of 0.35 and 1.76 for predicting no change", "least_change_taken_as_resolved": "0.95 eV"}, "conduction offset": {"bar": "missed, with a mean error in a change of 0.70 eV, against a bar of 0.35 and 1.42 for predicting no change", "least_change_taken_as_resolved": "0.95 eV"}}}, "warnings": ["Nothing tests how far the two crystals would react in time, or whether this interface could be grown. Other faces, endings or oxygen contents can give very different values."], "caution": "Some of these results are doubtful; see the notes after them.", "substrate": {"formula": "ZrSiO4", "space_group": "I4_1/amd", "lattice_lengths_A": [6.605, 6.605, 5.99], "face": "(100)", "cells_in_the_ending": 1, "outer_planes_before_relaxing": "O₂, Zr₂Si₂O₄ at 1.2 Å, O₂ at 2.4 Å", "on_the_relaxed_bare_face": "each element's outermost atom lies at a depth of 0.0 Å for O, 1.1 Å for Si and 1.2 Å for Zr", "hse06_gap_eV": 6.49, "r2scan_rvv10_gap_without_spin_orbit_coupling_eV": 5.27, "spin_orbit_coupling_included": true, "bare_ionisation_energy_eV": 9.0, "bare_electron_affinity_eV": 2.52}, "film": {"formula": "TlInSe2", "space_group": "I4/mcm", "lattice_lengths_A": [8.07, 8.07, 6.866], "face": "(110)", "cells_in_the_ending": 1, "outer_planes_before_relaxing": "Tl, Se at 0.9 Å, In₂Se₂ at 2.9 Å (the cut goes through a plane of Tl₂, and leaves it partly filled, with Tl)", "on_the_relaxed_bare_face": "each element's outermost atom lies at a depth of 0.0 Å for Tl, 0.5 Å for Se and 2.5 Å for In", "note": "The lattice lengths are the unstrained crystal's, and the bare levels the strained film's.", "hse06_gap_eV": 0.9, "r2scan_rvv10_gap_without_spin_orbit_coupling_eV": 0.93, "spin_orbit_coupling_included": true, "bare_ionisation_energy_eV": 4.56, "bare_electron_affinity_eV": 3.66}, "fit": "2 cells of TlInSe₂(110) on 2 of ZrSiO₄(100), with [1-1-1] along [010], in 79.1 Å² and 208 atoms; the film is strained by +2.7% and −1.7% in the plane and −0.3% along its normal", "values": {"valence_offset_eV": 4.48, "conduction_offset_eV": -1.11, "work_of_separation_J_per_m2": 0.35, "shortest_distance_across_A": 2.73, "interface_dipole_eV": 0.03, "alignment": "straddling (type I), with the lower conduction edge in TlInSe₂ and the higher valence edge in TlInSe₂"}, "standard_errors": {}, "definitions": {"valence_offset_eV": "The film's valence edge less the substrate's.", "conduction_offset_eV": "The film's conduction edge less the substrate's.", "work_of_separation_J_per_m2": "The energy to part the interface into two relaxed slabs, with the film still strained.", "shortest_distance_across_A": "The shortest distance between an atom of the substrate and one of the film.", "interface_dipole_eV": "How far joining raises the film's levels against the substrate's, from where a common vacuum level puts them."}, "search": ["the learned potential PET-MAD, with D3's dispersion, relaxed 32 placings, and has a work of separation of 0.42 J/m² for this one", "ZrSiO₄ ends, before relaxing and in one cell of its face, in O₂, Zr₂Si₂O₄ at 1.2 Å, O₂ at 2.4 Å", "TlInSe₂ ends, before relaxing and in one cell of its face, in Tl, Se at 0.9 Å, In₂Se₂ at 2.9 Å (the cut goes through a plane of Tl₂, and leaves it partly filled, with Tl)"], "other_endings": [], "bonding": "shortest distance across 2.73 Å (Tl–O, the film's atom first); contacts within 1.17 times their covalent radii and 0.7 Å of both atoms' shortest: none", "structure": {"cell_A": [[0.0, 6.605, 0.0], [-11.979, 0.0, 0.0], [0.0, 0.0, 57.6]], "symbols": "O O Zr Zr Si Si O O O O O O O O Zr Zr Si Si O O O O O O O O Zr Zr Si Si O O O O O O O O Zr Zr Si Si O O O O O O O O Zr Zr Si Si O O O O O O O O Zr Zr Si Si O O O O O O O O Zr Zr Si Si O O O O O O O O Zr Zr Si Si O O O O O O O O Zr Zr Si Si O O O O O O O O Zr Zr Si Si O O O O O O O O Zr Zr Si Si O O O O O O O O Zr Zr Si Si O O O O O O Tl Se In In Se Se Se Tl Tl Se In In Se Se Se Tl Tl Se In In Se Se Se Tl Tl Se In In Se Se Se Tl Tl Se In In Se Se Se Tl Tl Se In In Se Se Se Tl Tl Se In In Se Se Se Tl Tl Se In In Se Se Se Tl", "substrate_atoms": 144, "positions_from_the_learned_potential_A": [[-1.24, 3.3, 7.21], [-0.26, 6.6, 7.21], [-4.56, 6.6, 8.43], [-2.92, 3.3, 8.43], [-6.02, 3.3, 8.27], [-1.47, 6.6, 8.27], [-4.88, 2.11, 8.26], [-2.6, 1.19, 8.26], [-4.88, 4.49, 8.25], [-2.6, 5.41, 8.25], [-0.49, 6.6, 9.62], [-1.01, 3.3, 9.62], [-4.09, 6.6, 10.47], [-3.4, 3.3, 10.47], [-1.48, 3.3, 11.68], [-6.01, 6.61, 11.68], [-3.0, 6.6, 11.68], [-4.48, 3.3, 11.69], [-1.93, 5.38, 11.69], [-5.55, 4.52, 11.69], [-1.93, 1.22, 11.69], [-5.55, 2.08, 11.69], [-3.42, 3.3, 12.9], [-4.07, 0.0, 12.9], [-1.07, 3.3, 13.77], [-0.42, 0.0, 13.77], [-4.49, 0.0, 14.99], [-2.99, 3.3, 14.99], [-5.99, 3.3, 14.99], [-1.5, 0.0, 14.99], [-4.92, 2.08, 14.99], [-2.57, 1.22, 14.99], [-4.92, 4.52, 14.99], [-2.57, 5.39, 14.99], [-0.42, 0.0, 16.21], [-1.07, 3.3, 16.21], [-4.07, 0.0, 17.07], [-3.42, 3.3, 17.07], [-1.5, 3.3, 18.29], [-5.99, 0.0, 18.29], [-2.99, 0.0, 18.29], [-4.49, 3.3, 18.29], [-1.92, 5.39, 18.29], [-5.57, 4.52, 18.29], [-1.92, 1.22, 18.29], [-5.57, 2.08, 18.29], [-3.42, 3.3, 19.51], [-4.07, 0.0, 19.51], [-1.07, 3.3, 20.38], [-0.42, 0.0, 20.38], [-4.47, 0.0, 21.57], [-3.01, 3.3, 21.57], [-6.0, 3.3, 21.59], [-1.49, 0.0, 21.59], [-4.93, 2.08, 21.6], [-2.56, 1.22, 21.6], [-4.93, 4.52, 21.6], [-2.56, 5.39, 21.6], [-0.41, 0.0, 22.82], [-1.09, 3.31, 22.81], [-4.02, 0.01, 23.66], [-3.47, 3.3, 23.66], [-1.55, 3.3, 24.81], [-5.93, 0.0, 24.81], [-3.03, 6.6, 24.98], [-4.46, 3.32, 24.98], [-1.89, 5.41, 24.98], [-5.6, 4.5, 24.98], [-1.91, 1.2, 25.03], [-5.58, 2.11, 25.03], [-3.27, 3.33, 26.07], [-4.22, 6.58, 26.07], [-7.23, 3.3, 7.21], [-6.25, 6.6, 7.21], [-10.55, 6.6, 8.43], [-8.91, 3.3, 8.43], [-0.03, 3.3, 8.27], [-7.46, 6.6, 8.27], [-10.87, 2.11, 8.26], [-8.59, 1.19, 8.26], [-10.87, 4.49, 8.25], [-8.59, 5.41, 8.25], [-6.48, 6.6, 9.62], [-7.0, 3.3, 9.62], [-10.08, 6.6, 10.47], [-9.39, 3.3, 10.47], [-7.47, 3.3, 11.68], [-0.02, 6.61, 11.68], [-8.99, 6.6, 11.68], [-10.47, 3.3, 11.69], [-7.92, 5.38, 11.69], [-11.54, 4.52, 11.69], [-7.92, 1.22, 11.69], [-11.54, 2.08, 11.69], [-9.41, 3.3, 12.9], [-10.06, 0.0, 12.9], [-7.06, 3.3, 13.77], [-6.41, 0.0, 13.77], [-10.48, 0.0, 14.99], [-8.98, 3.3, 14.99], [0.0, 3.3, 14.99], [-7.49, 0.0, 14.99], [-10.91, 2.08, 14.99], [-8.56, 1.22, 14.99], [-10.91, 4.52, 14.99], [-8.56, 5.39, 14.99], [-6.41, 0.0, 16.21], [-7.06, 3.3, 16.21], [-10.06, 0.0, 17.07], [-9.41, 3.3, 17.07], [-7.49, 3.3, 18.29], [0.0, 0.0, 18.29], [-8.98, 0.0, 18.29], [-10.48, 3.3, 18.29], [-7.91, 5.39, 18.29], [-11.56, 4.52, 18.29], [-7.91, 1.22, 18.29], [-11.56, 2.08, 18.29], [-9.41, 3.3, 19.51], [-10.06, 0.0, 19.51], [-7.06, 3.3, 20.38], [-6.41, 0.0, 20.38], [-10.47, 0.0, 21.57], [-9.0, 3.3, 21.58], [-0.0, 3.3, 21.58], [-7.48, 6.6, 21.58], [-10.92, 2.08, 21.6], [-8.55, 1.22, 21.6], [-10.92, 4.53, 21.59], [-8.55, 5.38, 21.59], [-6.4, 6.6, 22.81], [-7.08, 3.3, 22.82], [-10.01, 6.6, 23.66], [-9.46, 3.31, 23.66], [-7.54, 3.3, 24.85], [-11.93, 0.0, 24.85], [-9.01, 0.01, 24.98], [-10.45, 3.29, 24.98], [-7.89, 5.42, 25.04], [-11.58, 4.49, 25.04], [-7.87, 1.2, 24.98], [-11.6, 2.11, 24.99], [-9.27, 3.28, 26.07], [-10.19, 0.03, 26.07], [-0.74, 3.3, 50.39], [-3.73, 4.96, 49.89], [-5.18, 4.1, 47.92], [-2.29, 5.84, 47.92], [-11.81, 4.88, 47.87], [-1.65, 1.75, 47.87], [-3.74, 4.97, 45.92], [-3.72, 1.68, 45.04], [-0.73, 3.33, 45.0], [-0.73, 0.02, 44.16], [-2.24, 5.83, 42.18], [-5.22, 4.13, 42.18], [-2.75, 3.26, 42.18], [-4.71, 0.08, 42.18], [-0.73, 0.02, 40.19], [-0.73, 3.33, 39.35], [-3.73, 1.68, 39.31], [-3.73, 4.98, 38.47], [-5.23, 4.18, 36.49], [-2.22, 5.78, 36.49], [-11.73, 4.91, 36.49], [-1.72, 1.74, 36.48], [-3.73, 4.98, 34.5], [-3.72, 1.68, 33.66], [-0.73, 3.33, 33.62], [-0.75, 0.02, 32.77], [-2.22, 5.78, 30.77], [-5.25, 4.16, 30.77], [-2.78, 3.26, 30.9], [-4.69, 0.07, 30.9], [-0.73, 0.02, 28.79], [-3.74, 1.66, 28.22], [-6.72, 0.0, 50.39], [-9.72, 1.66, 49.89], [-11.17, 0.8, 47.92], [-8.28, 2.54, 47.92], [-5.82, 1.58, 47.87], [-7.64, 5.06, 47.87], [-9.73, 1.67, 45.92], [-9.71, 4.98, 45.04], [-6.72, 0.03, 45.0], [-6.72, 3.32, 44.16], [-8.23, 2.53, 42.18], [-11.21, 0.82, 42.18], [-8.74, 6.57, 42.18], [-10.7, 3.39, 42.18], [-6.72, 3.33, 40.19], [-6.72, 0.02, 39.35], [-9.72, 4.98, 39.31], [-9.72, 1.67, 38.47], [-11.22, 0.87, 36.49], [-8.21, 2.47, 36.49], [-5.74, 1.61, 36.49], [-7.71, 5.04, 36.48], [-9.72, 1.68, 34.5], [-9.71, 4.98, 33.66], [-6.72, 0.03, 33.62], [-6.73, 3.32, 32.77], [-8.21, 2.48, 30.78], [-11.24, 0.85, 30.78], [-8.77, 6.56, 30.91], [-10.68, 3.38, 30.91], [-6.74, 3.32, 28.8], [-9.73, 4.96, 28.23]], "relaxed_positions_A": [[-1.24, 3.3, 7.21], [-0.26, 6.6, 7.21], [-4.56, 6.6, 8.43], [-2.92, 3.3, 8.43], [-6.02, 3.3, 8.27], [-1.47, 6.6, 8.27], [-4.88, 2.11, 8.26], [-2.6, 1.19, 8.26], [-4.88, 4.49, 8.25], [-2.6, 5.41, 8.25], [-0.49, 6.6, 9.62], [-1.01, 3.3, 9.62], [-4.09, 6.6, 10.47], [-3.4, 3.3, 10.47], [-1.48, 3.3, 11.68], [-6.01, 6.61, 11.68], [-3.0, 6.6, 11.68], [-4.48, 3.3, 11.69], [-1.93, 5.38, 11.69], [-5.55, 4.52, 11.69], [-1.93, 1.22, 11.69], [-5.55, 2.08, 11.69], [-3.42, 3.3, 12.9], [-4.07, 0.0, 12.9], [-1.07, 3.3, 13.77], [-0.42, 0.0, 13.77], [-4.49, 0.0, 14.99], [-2.99, 3.3, 14.99], [-5.99, 3.3, 14.99], [-1.5, 0.0, 14.99], [-4.92, 2.08, 14.99], [-2.57, 1.22, 14.99], [-4.92, 4.52, 14.99], [-2.57, 5.39, 14.99], [-0.42, 0.0, 16.21], [-1.07, 3.3, 16.21], [-4.07, 0.0, 17.07], [-3.42, 3.3, 17.07], [-1.5, 3.3, 18.29], [-5.99, 0.0, 18.29], [-2.99, 0.0, 18.29], [-4.49, 3.3, 18.29], [-1.92, 5.39, 18.29], [-5.57, 4.52, 18.29], [-1.92, 1.22, 18.29], [-5.57, 2.08, 18.29], [-3.42, 3.3, 19.51], [-4.07, 0.0, 19.51], [-1.07, 3.3, 20.38], [-0.42, 0.0, 20.38], [-4.47, -0.0, 21.59], [-3.01, 3.3, 21.59], [-6.0, 3.3, 21.6], [-1.49, 0.0, 21.6], [-4.93, 2.08, 21.59], [-2.56, 1.22, 21.59], [-4.93, 4.52, 21.59], [-2.56, 5.39, 21.59], [-0.41, 0.01, 22.83], [-1.09, 3.31, 22.81], [-4.02, 0.0, 23.65], [-3.47, 3.3, 23.65], [-1.55, 3.31, 24.83], [-5.94, -0.01, 24.83], [-3.02, 6.59, 24.97], [-4.46, 3.32, 24.97], [-1.88, 5.42, 24.96], [-5.6, 4.5, 24.96], [-1.92, 1.2, 25.01], [-5.57, 2.1, 25.01], [-3.26, 3.36, 26.05], [-4.23, 6.55, 26.05], [-7.23, 3.3, 7.21], [-6.25, 6.6, 7.21], [-10.55, 6.6, 8.43], [-8.91, 3.3, 8.43], [-0.03, 3.3, 8.27], [-7.46, 6.6, 8.27], [-10.87, 2.11, 8.26], [-8.59, 1.19, 8.26], [-10.87, 4.49, 8.25], [-8.59, 5.41, 8.25], [-6.48, 6.6, 9.62], [-7.0, 3.3, 9.62], [-10.08, 6.6, 10.47], [-9.39, 3.3, 10.47], [-7.47, 3.3, 11.68], [-0.02, 6.61, 11.68], [-8.99, 6.6, 11.68], [-10.47, 3.3, 11.69], [-7.92, 5.38, 11.69], [-11.54, 4.52, 11.69], [-7.92, 1.22, 11.69], [-11.54, 2.08, 11.69], [-9.41, 3.3, 12.9], [-10.06, 0.0, 12.9], [-7.06, 3.3, 13.77], [-6.41, 0.0, 13.77], [-10.48, 0.0, 14.99], [-8.98, 3.3, 14.99], [0.0, 3.3, 14.99], [-7.49, 0.0, 14.99], [-10.91, 2.08, 14.99], [-8.56, 1.22, 14.99], [-10.91, 4.52, 14.99], [-8.56, 5.39, 14.99], [-6.41, 0.0, 16.21], [-7.06, 3.3, 16.21], [-10.06, 0.0, 17.07], [-9.41, 3.3, 17.07], [-7.49, 3.3, 18.29], [0.0, 0.0, 18.29], [-8.98, 0.0, 18.29], [-10.48, 3.3, 18.29], [-7.91, 5.39, 18.29], [-11.56, 4.52, 18.29], [-7.91, 1.22, 18.29], [-11.56, 2.08, 18.29], [-9.41, 3.3, 19.51], [-10.06, 0.0, 19.51], [-7.06, 3.3, 20.38], [-6.41, 0.0, 20.38], [-10.47, 0.0, 21.6], [-9.0, 3.3, 21.6], [-0.0, 3.3, 21.59], [-7.48, 6.6, 21.59], [-10.92, 2.08, 21.59], [-8.55, 1.22, 21.59], [-10.92, 4.53, 21.59], [-8.55, 5.38, 21.59], [-6.4, 6.6, 22.81], [-7.08, 3.3, 22.83], [-10.0, 6.6, 23.66], [-9.46, 3.31, 23.66], [-7.53, 3.3, 24.9], [-11.94, 0.01, 24.9], [-9.01, 0.02, 24.97], [-10.46, 3.29, 24.97], [-7.89, 5.41, 25.04], [-11.58, 4.5, 25.04], [-7.86, 1.19, 24.97], [-11.61, 2.12, 24.97], [-9.28, 3.24, 26.06], [-10.19, 0.06, 26.06], [-0.74, 3.29, 50.15], [-3.74, 4.95, 49.65], [-5.19, 4.08, 47.67], [-2.3, 5.82, 47.68], [-11.82, 4.87, 47.63], [-1.66, 1.74, 47.63], [-3.75, 4.96, 45.67], [-3.73, 1.66, 44.8], [-0.74, 3.31, 44.76], [-0.74, 0.01, 43.92], [-2.25, 5.81, 41.93], [-5.23, 4.11, 41.94], [-2.76, 3.25, 41.93], [-4.72, 0.07, 41.93], [-0.74, 0.01, 39.95], [-0.74, 3.31, 39.11], [-3.74, 1.66, 39.07], [-3.74, 4.96, 38.23], [-5.24, 4.16, 36.24], [-2.23, 5.76, 36.24], [-11.74, 4.9, 36.24], [-1.73, 1.72, 36.24], [-3.74, 4.96, 34.26], [-3.73, 1.66, 33.42], [-0.74, 3.31, 33.37], [-0.74, 0.01, 32.44], [-2.24, 5.8, 30.47], [-5.24, 4.13, 30.47], [-2.76, 3.26, 30.61], [-4.72, 0.05, 30.62], [-0.75, 0.02, 28.44], [-3.74, 1.66, 28.14], [-6.73, -0.02, 50.15], [-9.73, 1.65, 49.65], [-11.18, 0.78, 47.67], [-8.29, 2.52, 47.68], [-5.83, 1.57, 47.63], [-7.65, 5.04, 47.63], [-9.74, 1.65, 45.67], [-9.72, 4.96, 44.8], [-6.73, 0.01, 44.76], [-6.73, 3.31, 43.92], [-8.24, 2.51, 41.93], [-11.22, 0.81, 41.94], [-8.75, 6.55, 41.93], [-10.71, 3.37, 41.93], [-6.73, 3.31, 39.95], [-6.73, 0.01, 39.11], [-9.73, 4.97, 39.07], [-9.73, 1.66, 38.23], [-11.23, 0.86, 36.24], [-8.22, 2.46, 36.24], [-5.75, 1.6, 36.24], [-7.71, 5.02, 36.24], [-9.73, 1.66, 34.26], [-9.72, 4.96, 33.42], [-6.73, 0.01, 33.37], [-6.74, 3.31, 32.44], [-8.23, 2.5, 30.47], [-11.23, 0.82, 30.47], [-8.74, 6.57, 30.61], [-10.71, 3.36, 30.61], [-6.73, 3.3, 28.44], [-9.73, 4.96, 28.14]], "largest_force_eV_per_A": 0.075}, "notes_on_the_results": {"warnings": ["TlInSe₂'s bare levels, and so the dipole, are those of its partly filled plane, and may be far from a real surface's. So may the line-up, where the crystals hardly bond.", "The comparison with measurements had no search of the whole zone, and took every spin–orbit shift from r²SCAN, so it doesn't test how the edges of TlInSe₂ are found here."]}, "run_times": ["structure search with the learned potential PET-MAD and D3 (208 atoms): 817 s on 16 vCPUs (AMD EPYC).", "r²SCAN+rVV10 potentials and edges of a bulk crystal in our DFT code, 2 runs (8 to 12 atoms): 5 to 6 s each on 16 vCPUs (AMD EPYC).", "HSE06 band edges of a bulk crystal in our DFT code, 2 runs (8 to 12 atoms): 9 to 34 s each on 16 vCPUs (AMD EPYC, Intel Xeon).", "r²SCAN+rVV10 relaxation of a slab in our DFT code, 3 runs (64 to 208 atoms): 90 to 2,470 s each on 16 vCPUs (AMD EPYC, Intel Xeon).", "r²SCAN+rVV10 single point of a slab in our DFT code, 3 runs (64 to 208 atoms): 71 to 433 s each on 16 vCPUs (AMD EPYC, Intel Xeon).", "HSE06 band edges of ZrSiO₄, at listed points and over the zone, in our DFT code (12 atoms): 19 s on 16 vCPUs (AMD EPYC).", "HSE06 band edges of TlInSe₂, at listed points and over the zone, in our DFT code (8 atoms): 14 s on 16 vCPUs (AMD EPYC).", "HSE06 band edges of TlInSe₂ over the zone, without and with spin–orbit coupling, each started from r²SCAN, in our DFT code (8 atoms): 82 s on 16 vCPUs (Intel Xeon)."]}